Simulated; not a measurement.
{"film": "amorphous InGaZnO₄ (cooled at 3 K/ps)", "defect": "an added O₂ molecule", "series": "O₂ molecules in amorphous InGaZnO₄ (cooled at 3 K/ps), from site to site", "method": "Plane-wave PAW DFT in our DFT code, at the one k-point (¼, ¼, ¼) and at the film's own fixed lattice. r²SCAN found the structures, with the middle of a smooth cutoff at 330 eV in the searches and then at 540 eV. HSE06, DD-PBE0 and HISS are single points at those structures, at 510 eV. DD-PBE0 has 1/ε∞ = 0.275 of exact exchange, by the film's calculated ε∞, and HISS is a double range-separated hybrid. An even number of electrons was relaxed without spin, and then tested for a lower magnetic state in r²SCAN, but not in the hybrids. \"HSE06, relaxed\" is no single point, but has each structure converged again in HSE06. At each charge DFT relaxed starting structures about the site. Where a first round of those gave a form of the wanted sort, with an even number of electrons, a learned potential proposed more. The lowest form of that sort was taken, which needn't be the lowest in the cell. Where hops were searched, it then settled, step by step, into any lower minimum that it reaches with its charge kept, either over less than 0.2 eV or, if that minimum is no hop away, by a way no higher than its lowest hop. The film wasn't annealed about it. The two added O stay bonded: as a molecule at 0, a superoxide at −1 and a peroxide at −2. Unlike other even forms, the molecule was relaxed with spin, as a triplet, and has to keep at least 1.4 of its spin of 2 on its own atoms. Two separate added O may lie lower, and so may the charge −4, as two oxide ions. The first starts lay within about 3.5 Å of the chosen O, and were followed wherever they relaxed to. No dispersion correction was added, which would lower a molecule's energy in the film. Its turning and rattling are treated as harmonic vibrations, which is crude in a wide void. A hop moves the defect by over 1.5 Å, or changes which anions are bonded to each other. It keeps its charge all the way, and in r²SCAN has a barrier back of at least 0.15 eV. Ways on which the charge leaves for a band weren't aimed at, and don't count. A hop may only cross the void that it's in, and leaving that can take several times as much, so the lowest doesn't show how mobile it is. It starts beside its cell's widest void, so the barriers to leaving that are probably higher than those between narrower places. Only the triplet's moves to other voids were aimed at, and at most sites only to those in which the molecule has at least 1.6 of its spin. That shuts out narrow voids, and any where it shares its spin with the film's O. A way counts if it keeps 1.4 at every minimum, though it may have less at a saddle. Splitting, or bonding to the film's O as a singlet, may be easier. A hop's barrier is r²SCAN's highest saddle over the start, with no zero-point energy or correction for images. Where it has several, those within 0.1 eV of that one were tested too, and some lower ones, as where its prefactor is large. Its rate adds the waiting time over any of them that lengthens the wait by a quarter or more in some method. An untested one may still be the slowest. A rate is along that one way, and counts no time in any minimum but the start. A hop's end may fall further. A single hop may be undone, so these aren't the activation energies of diffusion. Climbing-image nudged elastic bands (NEBs) ran towards the likeliest neighbouring minima. A saddle was sought at each hump, and any that converged was relaxed down both sides, until saddles, or NEBs with no hump, joined the two ends, or a few rounds had run. The lowest hops found are given, with each sort of end in turn. Rates are from harmonic transition-state theory with quantum modes and no thermal expansion, times Skodje and Truhlar's tunnelling factor for a parabolic barrier. A prefactor is one saddle's rate divided by exp(−barrier/kT), so it includes the zero-point energy, which the barrier leaves out. Every method's rate has r²SCAN's prefactor, in which any other mode within 15 cm⁻¹ of zero counts as 15. The modes are the whole cell's, at the lower cutoff. Structures and charges are r²SCAN's. A way that was still unjoined after a few rounds of NEBs was dropped, unless those put it under every joined hop, in which case more were run. In, Ga and Zn count as bonded to O, F or N within 2.65, 2.35 and 2.5 Å, and to Cl within 0.35 more. Two anions are bonded within 2.1 Å, or 2.3 with Cl. A metal's count of O leaves out an added O₂. Its bond to O is broken or made if it passes that length by 0.15 Å on both sides.", "film's_making": "The film is modelled by 8 cubic, periodic and stoichiometric cells of 168 atoms, with no surface and no hydrogen of their own. A learned potential cooled each from a melt, at 3 K/ps from 1,900 to 700 K, at no pressure. r²SCAN relaxed the cells to zero pressure, though a cube keeps a shear stress of about 1 GPa, and aged them: it put a vacancy (neutral, and +2) or a proton at each O, or a hydride beside each metal atom, relaxed, undid that and relaxed again, and kept any form that was over 0.04 eV lower with no O–O or metal–metal bond. A wider search can still find lower ones. A sputtered or ALD film isn't made so, and its structure may differ.", "known_errors": "At 14 sites of seven such defects in two compositions, r²SCAN's search was repeated with about twice the starts and paths. Two, of F and Cl in an O's place, found lower starts and hadn't ended. Of the others' 14 lowest barriers, eight stayed within 0.05 eV, and six fell, by 3 to 23%, so a lower hop is often missed. Converged again in cells four times as large, in r²SCAN at the lower cutoff, 13 barriers moved by 0.06 eV (root mean square; 4% of their mean), and one of them by about 20%. Another, which moves 26 atoms, didn't converge there. At the same structures, 94 r²SCAN barriers, none of them O₂'s, differed in VASP by 0.05 eV (root mean square; 4% of their mean), and the oxide ion's by 9%. Against the RPA at the same structures, 131 barriers of F, Cl, N₂ and the oxide ion differed by 8% in r²SCAN, 4% in HSE06, 5% in DD-PBE0 and 14% in HISS (root mean squares, over their mean of 1.3 eV). These defects' prefactors weren't tested, and nor was the harmonic approximation.", "lab_check": "We know of no measured barrier or rate that is surely this defect's, so these values are unchecked.", "cell": {"atoms": "In24 Ga24 Zn24 O96", "side_Å": 12.9, "film's_density_g/cm³": 5.88}, "site": "cell 6, site 103, an O that was chosen beside its cell's widest void", "charges": [{"charge": "0", "start": {"it_is": "a triplet O₂ molecule", "bonds": ["O–O at 1.205 Å"], "its_anions": [{"atom": "O", "its_metals_(and_how_many_O_each_has)": "none", "Bader_charge_e": -0.05, "spin": 0.95}, {"atom": "O", "its_metals_(and_how_many_O_each_has)": "none", "Bader_charge_e": -0.05, "spin": 0.92}]}, "other_charges'_lowest_forms,_with_electrons_at_the_conduction_edge": {"−1": {"away_Å": 4.0, "over_this_start,_with_that_move_but_no_barrier_eV": {"r²SCAN": -0.34, "HSE06": -0.44, "DD-PBE0": -0.82, "HISS": -0.77, "HSE06, relaxed": -0.46}}, "−2": {"away_Å": 4.0, "over_this_start,_with_that_move_but_no_barrier_eV": {"r²SCAN": -0.26, "HSE06": -0.57, "DD-PBE0": -1.36, "HISS": -1.36, "HSE06, relaxed": -0.61}}}, "search": "12 relaxations at neighbouring places, 6 NEBs and 7 saddles, some of which may be the same", "hops": [{"hop": "O₂ moves to another place", "its_move_Å": 3.53, "saddles_on_the_way": 2, "film's_change": {"furthest_move": "O by 3.77 Å", "move_over_0.5_Å": "4 O, 1 Zn and 1 In", "bonds_broken": "3 Zn–O", "bonds_made": "2 Zn–O"}, "saddle": {"its_unstable_mode_moves_most": "O", "bonds": ["O–O at 1.215 Å"], "its_anions": [{"atom": "O", "its_metals_(and_how_many_O_each_has)": "none", "Bader_charge_e": 0.0, "spin": 0.98}, {"atom": "O", "its_metals_(and_how_many_O_each_has)": "Zn at 2.49 Å (3 O)", "Bader_charge_e": -0.13, "spin": 0.83}], "moving_O's_metals": "Zn at 2.49 Å (3 O)", "atoms_within_3.5_Å_of_the_moving_O_xyz": "O 0.00 0.00 0.00; O 0.24 0.79 0.89; Zn 2.23 -1.06 0.24; O -1.69 -0.36 1.79; O 2.08 -0.34 -1.52; O 0.89 2.36 -0.88; In 0.62 0.99 -2.48; In -2.90 0.56 0.40; O 1.21 -2.39 1.33; O -2.11 2.08 -0.71; O -2.80 -0.99 -0.97; In -0.57 -2.02 2.46; O 2.86 0.22 1.51; Ga -0.73 3.22 -0.42; Zn 0.90 -2.24 -2.46", "imaginary_wavenumber_cm⁻¹": 75}, "end": {"it_is": "a triplet O₂ molecule", "bonds": ["O–O at 1.223 Å"], "its_anions": [{"atom": "O", "its_metals_(and_how_many_O_each_has)": "Zn at 2.29 Å (3 O)", "Bader_charge_e": -0.04, "spin": 0.93}, {"atom": "O", "its_metals_(and_how_many_O_each_has)": "In at 2.47 Å (5 O)", "Bader_charge_e": -0.14, "spin": 0.79}]}, "end_over_the_start_eV": {"r²SCAN": 0.51, "HSE06": 0.76, "DD-PBE0": 0.8, "HISS": 1.0, "HSE06, relaxed": 0.72}, "barrier_eV": {"r²SCAN": 0.67, "HSE06": 0.83, "DD-PBE0": 0.86, "HISS": 1.04, "HSE06, relaxed": 0.84}, "barrier's_range_across_methods": {"eV": 0.36, "percent_of_their_mean": 43}, "zero-point_change_eV": -0.06, "rates": {"100 °C": {"prefactor_THz": 37.0, "log10_of_the_rate_per_second": {"r²SCAN": 4.5, "HSE06": 2.4, "DD-PBE0": 1.9, "HISS": -0.5, "HSE06, relaxed": 2.2}, "range_in_decades": 4.9}, "250 °C": {"prefactor_THz": 28.0, "log10_of_the_rate_per_second": {"r²SCAN": 7.0, "HSE06": 5.5, "DD-PBE0": 5.1, "HISS": 3.4, "HSE06, relaxed": 5.3}, "range_in_decades": 3.5}, "400 °C": {"prefactor_THz": 25.0, "log10_of_the_rate_per_second": {"r²SCAN": 8.4, "HSE06": 7.2, "DD-PBE0": 6.9, "HISS": 5.6, "HSE06, relaxed": 7.1}, "range_in_decades": 2.7}}, "notes": ["In HISS there is little or no barrier back, so the end wouldn't last."]}], "barriers_of_the_other_hops_that_were_found,_in_r²SCAN_at_the_lower_cutoff_eV": [2.05], "notes": ["In r²SCAN, HSE06, DD-PBE0, HISS and relaxed HSE06, another charge's lowest form lies under the top of every hop that was found, so it may sooner change its charge in a film that has free electrons. Doing so in place may take more."]}], "note_on_the_runs": "A run of rough relaxations has up to four, with the time of all and the steps of the longest.", "run_times": ["rough r²SCAN relaxations of a search, in our DFT code, 3 runs (170 atoms): 1,089 to 3,362 s each on 8 vCPUs (AMD EPYC, Intel Xeon).", "rough r²SCAN bands, with their saddles and descents, in our DFT code, 6 runs (170 atoms): 1,021 to 14,081 s each on 8 vCPUs (AMD EPYC, Intel Xeon).", "r²SCAN saddle search and single point, in our DFT code (170 atoms): 510 s on 16 vCPUs (AMD EPYC).", "single points in HSE06, DD-PBE0, HISS, with the search for lower states, in our DFT code, 2 runs (170 atoms): 244 to 246 s each on one H100.", "HSE06 saddle search and single point, in our DFT code (170 atoms): 99 s on one H100.", "r²SCAN relaxation and single point, in our DFT code (170 atoms): 450 s on 16 vCPUs (AMD EPYC).", "HSE06 relaxation and single point, in our DFT code (170 atoms): 101 s on one H100.", "the whole cell's rough r²SCAN force constants, by finite differences, in our DFT code, 2 runs (170 atoms): 310 to 355 s each on one H100."]}